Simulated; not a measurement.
{"material": "I4/mmm Pt₂Si(112) on P-4m2 Ga₂AsP(100) [zincblende (110)]", "family": "metals on semiconductors and insulators", "design": {"substrate": "Ga2AsP", "film": "Pt2Si", "fit": 1}, "method": "One abrupt interface between two stoichiometric slabs in vacuum, at 0 K, with the film strained to the substrate. Indices are on the axes of each space group's standard setting. Each crystal was relaxed beforehand in r²SCAN+rVV10 in VASP. The learned potential PET-MAD ranked its faces and endings, and with D3 chose the arrangement, and but for magnetic metals and some other magnets set the film's thinning and inner displacements and each slab's far face, which DFT holds as they are. r²SCAN+rVV10 in our DFT code (PAW, 480 eV, dipole correction) relaxed up to 6 Å on each side of the interface, and the same atoms of each slab alone, for up to three pairs of endings. The values are those of the pair with the highest work of separation less the cost of its two cuts, which is the potential's less what the bare slabs gain in DFT. Band edges are those of the unstrained bulk crystals in HSE06, plus any spin–orbit shift from r²SCAN in VASP, lined up by the atoms' potentials in each slab's middle, and followed to the interface along any field there.", "check_against_measurements": {"summary": "The barriers were compared with published measurements on 249 pairs, whatever face was measured and with a pair's two barriers related by its measured gap, and were 0.45 eV off for electrons and 0.53 for holes (root mean square), with the largest misses on wide gaps. Their differences between two substrates under one metal beat predicting none, though for electrons only narrowly without the gaps of over 5 eV, but those between two metals on one substrate didn't: they were 0.44 eV off against 0.38, though 70% of those measured at 0.2 eV or more had the right sign. The works were compared with those of 62 pairs, mostly from liquid drops on ceramics or glass and then raised by 28% (the median by which the solid metals' calculated surface energies exceed their liquids' measured surface tensions), and were 0.76 J/m² too high on average, most of all on nitrides, SiC and diamond, and their differences were worse than predicting none (1.04 against 0.54 J/m²). The dipole is unchecked. Where two metals' barriers were calculated to differ by 0.65 eV or more, the measured difference was typically a third of that, so a ranking of metals is the calculation's, and may not hold in real contacts. The 25 electron barriers that were calculated at 0.6 eV or less, with 1.5 eV or more for holes, were 0.5 eV too low on average. About a fifth of the library was added after this comparison: most of its magnets, ordered alloys and semimetals, every crystal of over 24 atoms, and those with Pr, Nd or a noble gas. Eleven electron barriers with those metals, seven of them Cr's, were then 0.77 eV off, or 0.43 without Cr on BN, which was 2.2 eV too low. Three more were stopped unfinished.", "properties": {"electron barrier": {"bar": "missed, with an error in a change of substrate of 0.63 eV, against a bar of 0.40 and 1.31 for predicting no change", "least_change_taken_as_resolved": "0.65 eV"}, "hole barrier": {"bar": "missed, with an error in a change of substrate of 0.80 eV, against a bar of 0.40 and 1.71 for predicting no change", "least_change_taken_as_resolved": "0.8 eV"}}, "failed": {"a barrier's change between two metals on one substrate": "an error of 0.44 eV, against a bar of 0.40 and 0.38 for predicting no change", "work of separation": "an error in a change of 1.04 J/m², against a bar of 0.45 and 0.54 for predicting no change"}}, "known_limit": "Against measurements of liquid metals on crystals with a gap, this method's works of separation did worse than predicting no change. They are those of ideal, clean faces, and can be many times the measured ones, above all on diamond, SiC and nitrides.", "warnings": ["Under this face, Ga₂AsP's ordered cell has planes with unlike shares of As and P, where a random alloy's are alike. So its bare levels and the values belong to this ordering and ending, and needn't be the alloy's.", "Ga₂AsP is a small ordered cell, which stands for a crystal whose mixed atoms are usually disordered. Its gap and band edges may differ from a random one's by a few tenths of an eV.", "Nothing tests how far the two crystals would react in time, or whether this interface could be grown. Other faces, endings or oxygen contents can give very different values."], "substrate": {"formula": "Ga2AsP", "space_group": "P-4m2", "lattice_lengths_A": [3.912, 3.912, 5.561], "face": "(100)", "cells_in_the_ending": 1, "outer_planes_before_relaxing": "GaP, GaAs at 2.0 Å", "on_the_relaxed_bare_face": "each element's outermost atom lies at a depth of 0.0 Å for P, 0.5 Å for Ga and 2.1 Å for As", "hse06_gap_eV": 1.76, "r2scan_rvv10_gap_without_spin_orbit_coupling_eV": 1.45, "spin_orbit_coupling_included": true, "bare_ionisation_energy_eV": 5.4, "bare_electron_affinity_eV": 3.64}, "film": {"formula": "Pt2Si", "space_group": "I4/mmm", "lattice_lengths_A": [3.938, 3.938, 5.954], "face": "(112)", "cells_in_the_ending": 1, "outer_planes_before_relaxing": "Pt₂Si, Pt₂Si at 2.0 Å", "on_the_relaxed_bare_face": "each element's outermost atom lies at a depth of 0.0 Å for Si and 0.1 Å for Pt", "note": "The lattice lengths are the unstrained crystal's, and the bare levels the strained film's.", "bare_work_function_eV": 5.42}, "fit": "1 cell of Pt₂Si(112) on 1 of Ga₂AsP(100), with [11-1] along [010], in 21.8 Å² and 42 atoms; the film is strained by −0.1% and −4.0% in the plane and +2.5% along its normal", "values": {"electron_barrier_eV": 0.97, "hole_barrier_eV": 0.79, "work_of_separation_J_per_m2": 1.96, "shortest_distance_across_A": 2.34, "interface_dipole_eV": 0.8}, "standard_errors": {}, "definitions": {"electron_barrier_eV": "The substrate's conduction edge less the Fermi level.", "hole_barrier_eV": "The Fermi level less the substrate's valence edge.", "work_of_separation_J_per_m2": "The energy to part the interface into two relaxed slabs, with the film still strained.", "shortest_distance_across_A": "The shortest distance between an atom of the substrate and one of the film.", "interface_dipole_eV": "How far joining raises the film's levels against the substrate's, from where a common vacuum level puts them."}, "search": ["the learned potential PET-MAD, with D3's dispersion, relaxed 32 placings of 2 pairs of endings, and has a work of separation of 2.06 J/m² for this one", "Ga₂AsP ends, before relaxing and in one cell of its face, in GaP, GaAs at 2.0 Å", "Pt₂Si ends, before relaxing and in one cell of its face, in Pt₂Si, Pt₂Si at 2.0 Å", "Ga₂AsP's indices are on its ordered cell's axes, and its (100) is the (110) face of its parent zincblende"], "other_endings": ["in the same DFT with Ga₂AsP ending in GaAs, GaP at 2.0 Å, which ranks 0.23 J/m² behind: electron barrier 1.02 eV, hole barrier 0.74 eV, dipole +0.77 eV and work of separation 1.72 J/m², with a bare ionisation energy of 5.38 eV for Ga₂AsP and Pt–As nearest across (its joined cell's furthest atom, of Si, moved 0.32 Å)"], "bonding": "shortest distance across 2.34 Å (Pt–P, the film's atom first); contacts within 1.17 times their covalent radii and 0.7 Å of both atoms' shortest: Pt–P 9.2 per nm² at 2.34–2.66 Å, Pt–Ga 9.2 per nm² at 2.72–3.01 Å", "structure": {"cell_A": [[3.912, 0.0, 0.0], [0.0, 5.561, 0.0], [0.0, 0.0, 48.0]], "symbols": "Ga As Ga P Ga As Ga P Ga As Ga P Ga As Ga P Ga As Ga P Ga As Ga P Pt Pt Si Pt Pt Si Pt Pt Si Pt Pt Si Pt Pt Si Pt Pt Si", "substrate_atoms": 24, "positions_from_the_learned_potential_A": [[1.96, 4.55, 7.64], [0.0, 0.17, 6.91], [0.01, 1.43, 9.03], [1.96, 2.78, 9.18], [1.96, 4.15, 11.13], [0.0, 0.04, 11.07], [0.0, 1.44, 13.06], [1.96, 2.78, 13.06], [1.96, 4.12, 15.01], [0.0, 0.0, 15.01], [0.0, 1.44, 16.97], [1.96, 2.78, 16.97], [1.96, 4.12, 18.92], [0.0, 0.0, 18.92], [0.0, 1.44, 20.88], [1.96, 2.78, 20.88], [1.96, 4.12, 22.84], [0.0, 0.0, 22.84], [3.91, 1.43, 24.8], [1.95, 2.77, 24.78], [1.94, 4.13, 26.7], [3.9, 5.55, 26.76], [0.03, 1.51, 28.64], [1.99, 2.86, 28.69], [3.79, 3.96, 41.0], [3.79, 1.2, 41.01], [1.84, 2.58, 41.09], [1.83, 1.2, 38.96], [1.83, 3.96, 38.96], [3.78, 5.36, 39.06], [3.76, 3.99, 36.92], [3.76, 1.17, 36.92], [1.8, 2.58, 36.94], [1.78, 1.21, 34.87], [1.79, 3.95, 34.88], [3.75, 5.36, 34.88], [3.74, 3.98, 32.85], [3.72, 1.18, 32.82], [1.77, 2.58, 32.76], [1.74, 1.18, 30.68], [1.76, 3.96, 30.72], [3.71, 5.32, 30.81]], "relaxed_positions_A": [[1.96, 4.55, 7.64], [0.0, 0.17, 6.91], [0.01, 1.43, 9.03], [1.96, 2.78, 9.18], [1.96, 4.15, 11.13], [0.0, 0.04, 11.07], [0.0, 1.44, 13.06], [1.96, 2.78, 13.06], [1.96, 4.12, 15.01], [0.0, 0.0, 15.01], [0.0, 1.44, 16.97], [1.96, 2.78, 16.97], [1.96, 4.12, 18.92], [0.0, 0.0, 18.92], [0.0, 1.44, 20.88], [1.96, 2.78, 20.88], [1.96, 4.12, 22.84], [0.0, 0.0, 22.84], [3.91, 1.44, 24.8], [1.96, 2.78, 24.78], [1.95, 4.15, 26.7], [3.91, 5.55, 26.76], [0.03, 1.5, 28.66], [1.98, 2.82, 28.65], [3.76, 3.96, 41.0], [3.76, 1.21, 41.0], [1.8, 2.59, 41.09], [1.79, 1.2, 38.96], [1.79, 3.97, 38.95], [3.75, 5.37, 39.05], [3.73, 3.99, 36.92], [3.73, 1.18, 36.92], [1.77, 2.58, 36.93], [1.77, 1.21, 34.86], [1.78, 3.96, 34.87], [3.73, 5.37, 34.87], [3.74, 3.97, 32.84], [3.72, 1.18, 32.81], [1.78, 2.58, 32.76], [1.77, 1.15, 30.72], [1.79, 3.94, 30.69], [3.74, 5.3, 30.79]], "largest_force_eV_per_A": 0.008}, "run_times": ["structure search with the learned potential PET-MAD and D3 (42 atoms): 132 s on 16 vCPUs (Intel Xeon).", "r²SCAN+rVV10 potentials and edges of a bulk crystal in our DFT code (4 atoms): 7 s on 16 vCPUs (Intel Xeon).", "HSE06 band edges of a bulk crystal in our DFT code (4 atoms): 6 s on 16 vCPUs (AMD EPYC).", "r²SCAN+rVV10 relaxation of a slab in our DFT code, 5 runs (18 to 42 atoms): 15 to 112 s each on 16 vCPUs (AMD EPYC, Intel Xeon).", "r²SCAN+rVV10 single point of a slab in our DFT code, 5 runs (18 to 42 atoms): 22 to 91 s each on 16 vCPUs (AMD EPYC, Intel Xeon)."]}